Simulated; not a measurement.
{"formula": "Fr2TlZrOF5", "space_group": "I4mm", "property": "Bader charges", "method": {"name": "r²SCAN, with Bader's analysis of the density", "program": "our DFT code", "known_error": "In our tests on over 100 crystals, our DFT code's and VASP's mean charges of an element differed by 0.01 e in the median, and by about 0.3 e at most, in perchlorates, where our DFT code's match a calculation with all the electrons."}, "notes": ["A Bader charge is not an oxidation state: in a salt it's usually smaller, and in an alloy it also counts how the atoms share the space.", "Our own script averages the atoms' charges, and gives any maximum of the density on a bond between two like atoms of a non-metal or metalloid to those atoms.", "The values leave out spin–orbit coupling.", "The remaining notes are on the crystal's structure and ground state.", "Nearly all the compounds of Fr from which the hull is built are copies of like elements' compounds, so a missing competing phase is likelier than usual.", "The gap of a halide in r²SCAN is typically 25 to 35% too narrow, by our tests.", "With spin–orbit coupling a gap in r²SCAN is usually too narrow, so it needn't be nearer the real one than the gap without."], "structure": {"cell": {"a": 6.786, "c": 9.494}, "sites": [["Fr", "4b", 0, 0.5, 0], ["Tl", "2a", 0, 0, 0.23], ["Zr", "2a", 0, 0, 0.7671], ["O", "2a", 0, 0, 0.9666], ["F", "2a", 0, 0, 0.5411], ["F", "8c", 0.2141, 0.2141, 0.7444]], "relaxed_in": "r²SCAN", "starting_structure": "a guess, made by putting other elements into another crystal's structure, with its cell estimated from like compounds, by learned potentials and a fit to DFT's volumes"}, "values": {"mean_charges_e": {"Fr": 0.92, "Tl": 0.83, "Zr": 2.73, "O": -1.29, "F": -0.82}, "mean_basin_volumes_Å3": {"Fr": 40.0, "Tl": 28.3, "Zr": 10.1, "O": 18.2, "F": 16.4}}, "ground_state": {"method": "r²SCAN", "program": "our DFT code", "energy_above_hull_meV_per_atom": 16, "magnetic_order": "none"}, "run_times": {"this_property": ["Our DFT code, r²SCAN single point with Bader charges (10 atoms, 192 k-points): 47 s on 4 vCPUs (Intel Xeon)."]}}